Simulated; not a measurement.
{"formula": "CePN3", "space_group": "Cmcm", "property": "effective masses", "method": {"name": "r²SCAN without spin–orbit coupling or phonons, as the bare bands' conductivity masses, averaged over each edge's carriers at 300 K", "program": "The DFT code and BoltzTraP2 26.3.1"}, "notes": ["A carrier's mass is the harmonic mean over directions.", "The distance to the next band is the least at one k-point, among the states within 0.1 eV of the edge.", "A density-of-states mass gives the effective density of states at 300 K, and can lie under the conductivity mass where a band isn't parabolic.", "The remaining notes are on the crystal's structure and ground state.", "The gap in r²SCAN is typically 20 to 30% too narrow, by our tests."], "caution": "Some of these results are doubtful; see the notes after them.", "structure": {"cell": {"a": 11.948, "b": 6.876, "c": 9.627}, "sites": [["Ce", "4a", 0, 0, 0], ["Ce", "8e", 0.3278, 0, 0], ["P", "4c", 0, 0.4132, 0.25], ["P", "8g", 0.1251, 0.79, 0.25], ["N", "4c", 0, 0.8914, 0.25], ["N", "8f", 0, 0.3076, 0.1006], ["N", "8g", 0.1135, 0.5509, 0.25], ["N", "16h", 0.1784, 0.156, 0.6024]], "relaxed_in": "r²SCAN", "starting_structure": "a guess, made by putting other elements into another crystal's structure, and relaxing or resizing it with learned potentials"}, "values": {"electron_mass_mₑ": 18, "electron_masses_by_direction_mₑ": {"along c": 16, "along b": 17, "along a": 24}, "electron_density_of_states_mass_mₑ": 12, "effective_density_of_conduction_states_at_300_K_per_cm3": 1e+21, "conduction_bottom_at": "Γ", "distance_to_the_next_conduction_band_eV": 0.0, "hole_mass_mₑ": 1.8, "hole_masses_by_direction_mₑ": {"along c": 0.91, "along b": 2.1, "along a": 7.6}, "hole_density_of_states_mass_mₑ": 2.4, "effective_density_of_valence_states_at_300_K_per_cm3": 9.2e+19, "valence_top_at": "Γ", "distance_to_the_next_valence_band_eV": 0.05}, "ground_state": {"method": "r²SCAN", "program": "dft", "energy_above_hull_meV_per_atom": 0, "magnetic_order": "none"}, "notes_on_the_results": {"notes": ["The gap of these bands, 1.32 eV, is well under HSE06's with spin–orbit coupling, 2.40, so their edges may be other states than the real ones, or have other shapes.", "The conduction band may be cerium's 4f, which r²SCAN misplaces."], "on_the_method": {"known_error": "We have no test on bands as narrow as its electrons', whose masses depend strongly on the functional, and whose real carriers often hop as small polarons."}}, "run_times": {"this_property": ["r²SCAN single point with band energies, 5 runs (30 atoms, 24 k-points): from 15 s (bands at 181 k-points) to 80 s (bands at 320 k-points) on 16 vCPUs, summing to 2.7 min.", "BoltzTraP2, band interpolation and Boltzmann transport (30 atoms, 36 bands, 433 irreducible k-points): 13 s on 4 vCPUs (AMD EPYC).", "Together these used 44 vCPU-minutes."]}}